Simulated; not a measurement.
{"subject": "Diffusion of Al along the (11-22)[1-100] symmetric tilt boundary of Ru (hcp)", "series": ["Solutes and the host's own atoms diffusing along the (11-22)[1-100] symmetric tilt boundary of Ru (hcp), in which the moving element changes", "Diffusion of Al along grain boundaries of Ru (hcp), in which the boundary changes", "Diffusion of Al along the (11-22)[1-100] symmetric tilt boundary of metals, in which the host changes"], "method": "Plane-wave PAW r²SCAN, at a cutoff of 450 eV, with no spin–orbit coupling, zero-point energy, tunnelling or entropy. The periodic cell has 176 sites and one defect, 10.1 Å from its images. Its size is fixed, as are the atoms at its second boundary, 12.7 Å away. The perfect crystal's cell has 96 sites, and meshes that are about as dense. A learned potential proposed the defect's forms and the hops between them, some of several atoms at once, within about 4.5 Å of the boundary. An optimiser of ours then relaxed on r²SCAN's forces the forms that might be lowest, and the forms and saddles of the lowest routes, aiming at 0.03 eV/Å, on 4 k-points and with a Gaussian smearing of 0.25 eV. Those runs had no spin. It passed by those of the host's hops that the potential, corrected by the case's DFT results, put about 0.3 eV or more under their route's top. Hops in which atoms pass from site to site in a ring round the cell were left out. Each relaxed hop was traced from end to end, in steps that move no atom by more than about 1 Å, so a short one may have no points but its ends and its top. No frequencies were calculated. Each energy is a single point on 25 k-points, with a search for lower electronic states, extrapolated from a smearing of 0.15 eV. There the program solves a few k-points and interpolates to the rest, and the search's trials take a coarser mesh. The other methods are such single points on r²SCAN's deciding structures, on 25 k-points, scaled to their own volume of Ru: PBEsol (360 eV, lengths × 0.9954) and RPBE (360 eV, lengths × 1.0116). Lengths, charges and moments are r²SCAN's. A route is a chain of hops that carries Al on without end, at least partly along the named direction, and its migration barrier is its highest point over that defect's lowest form. A guest and its vacancy or extra atom travel together, within about half the cell's width, so routes on which they part are left out. Each activation energy counts from the lowest state in its own cell, so where the boundary binds the mover it can have a higher one than the crystal and still carry more. An activation energy adds the cost of forming that defect from the lowest state of Al in the same cell, with the host's atoms taken from or given to the perfect crystal.", "known_errors": "In random cases without a gap, a second search, twice as hard and on another potential, changed the easiest direction's value by 0.03 eV on average (2% of the mean value), and by over 0.1 eV in 4 of 32, and the other direction's by 0.02 eV on average (1% of the mean value), and by over 0.1 eV in 3 of 32. In tests, mostly of metals' grain boundaries, a new search in a cell of about twice the area changed the easiest direction's value by 0.15 eV on average (8% of the mean value), and by over 0.1 eV in 7 of 12, and the other direction's by 0.13 eV on average (6% of the mean value), and by over 0.1 eV in 3 of 11. One ordered boundary or interface at 0 K isn't a real one, which is more disordered and has many routes.", "lab_check": "This sort missed its lab check, of activation energies in metals. Differences between guests in one metal were off by 0.41 eV, or 148% of their measured size. Differences between metals' self-diffusion were off by 0.50 eV, or 54% of their measured size. Most guests' measurements are of the triple product, which includes segregation, and were compared with the route's top over the guest in the perfect crystal. The median of three of our higher-energy boundaries stood for a polycrystal. Each was taken in its easiest direction, though a real polycrystal needs the harder ones too.", "clean_boundary": {"method": "r²SCAN", "crystal": "hcp", "disorientation_deg": 64.8, "energy_J_m2": 0.768, "excess_volume_A": 0.13, "work_of_separation_J_m2": 6.07, "roomiest_hole_radius_A": 2.03, "roomiest_hole_radius_in_the_bulk_A": 1.89, "repeat_in_coincidence_cells": 1, "found_by": "A search of 2,347 trials on interatomic potentials, ranked by the learned PET-MAD, varied the grains' slide, the boundary's number of atoms and its repeat, at the crystal's composition. r²SCAN relaxed the lowest candidates, and this is the lowest of those that ended soundly, or the simplest that ties with it."}, "in_the_perfect_crystal": [{"defect": "Al on a site", "searched": {"PET-MAD": {"starts": 5, "forms": 1}, "r²SCAN": {"forms": 1}}, "forms": [{"form": "A", "Al": {"neighbours_A": {"Ru": [2.66, 2.66, 2.67, 2.67, 2.67, 2.67, 2.72, 2.72, 2.72, 2.72, 2.72, 2.72]}, "next_atom_beyond_those_A": 3.78, "Voronoi_volume_A3": 13.8, "from_the_nearest_Ru_site_A": 0.0, "Bader_charge_e": 2.05}, "over_the_lowest_form_eV": {"r²SCAN": 0.0}}], "lowest_form_over_the_lowest_state_of_Al_here_eV": {"r²SCAN": 0.0, "PBEsol": 0.0, "RPBE": 0.0}}, {"defect": "Al in place of Ru, with one Ru vacancy", "searched": {"PET-MAD": {"starts": 40, "forms": 11, "paths": 29}, "r²SCAN": {"forms": 8, "paths": 3, "further_tops_looked_at": 2}}, "forms": [{"form": "A", "Al": {"neighbours_A": {"Ru": [2.63, 2.63, 2.67, 2.67, 2.69, 2.71, 2.71, 2.71, 2.71, 2.75, 2.76]}, "next_atom_beyond_those_A": 3.73, "Voronoi_volume_A3": 15.0, "from_the_nearest_Ru_site_A": 0.06, "Bader_charge_e": 1.97}, "emptiest_Ru_site_before_it_was_emptied": {"neighbours_A": {"Ru": [2.64, 2.64, 2.64, 2.64, 2.64, 2.64, 2.7, 2.7, 2.7, 2.7, 2.7, 2.7]}, "next_atom_beyond_those_A": 3.78, "Voronoi_volume_A3": 13.5}, "nearest_atom_to_that_site_now_A": 2.58, "Al_to_that_A": 2.58, "over_the_lowest_form_eV": {"r²SCAN": 0.0}}, {"form": "B", "Al": {"neighbours_A": {"Ru": [2.65, 2.65, 2.65, 2.65, 2.68, 2.68, 2.68, 2.73, 2.73, 2.75, 2.79]}, "next_atom_beyond_those_A": 3.73, "Voronoi_volume_A3": 15.0, "from_the_nearest_Ru_site_A": 0.04, "Bader_charge_e": 1.96}, "emptiest_Ru_site_before_it_was_emptied": {"neighbours_A": {"Ru": [2.64, 2.64, 2.64, 2.64, 2.64, 2.64, 2.7, 2.7, 2.7, 2.7, 2.7, 2.7]}, "next_atom_beyond_those_A": 3.78, "Voronoi_volume_A3": 13.5}, "nearest_atom_to_that_site_now_A": 2.61, "Al_to_that_A": 2.66, "over_the_lowest_form_eV": {"r²SCAN": 0.08}}], "lowest_form_over_the_lowest_state_of_Al_here_eV": {"r²SCAN": 2.63, "PBEsol": 2.81, "RPBE": 2.46}, "main_hops": [{"hop": 1, "between_forms": ["B", "B"], "atoms_that_move_A": [["Al", 2.62]], "Al_at_the_top": {"neighbours_A": {"Ru": [2.37, 2.44, 2.44, 2.53, 2.86, 2.86, 2.86, 2.86]}, "next_atom_beyond_those_A": 3.48, "Voronoi_volume_A3": 16.9, "Bader_charge_e": 2.01}, "top_over_its_two_ends_eV": {"r²SCAN": [0.86, 0.86]}, "top_over_the_lowest_form_eV": {"r²SCAN": 0.94}}, {"hop": 2, "between_forms": ["B", "B"], "atoms_that_move_A": [["Ru", 2.73]], "Ru_at_the_top": {"neighbours_A": {"Al": [2.4], "Ru": [2.45, 2.45, 2.56, 2.8, 2.8, 2.8, 2.81]}, "next_atom_beyond_those_A": 3.44, "Voronoi_volume_A3": 16.8, "Bader_charge_e": -0.35}, "top_over_its_two_ends_eV": {"r²SCAN": [2.04, 2.04]}, "top_over_the_lowest_form_eV": {"r²SCAN": 2.12}}, {"hop": 3, "between_forms": ["A", "B"], "atoms_that_move_A": [["Ru", 2.63]], "Ru_at_the_top": {"neighbours_A": {"Ru": [2.42, 2.47, 2.47], "Al": [2.46]}, "next_atom_beyond_those_A": 2.91, "Voronoi_volume_A3": 17.3, "Bader_charge_e": -0.31}, "top_over_its_two_ends_eV": {"r²SCAN": [2.12, 2.04]}, "top_over_the_lowest_form_eV": {"r²SCAN": 2.12}}], "lowest_route_in_any_direction": {"hops_in_a_repeat": 5, "repeat_A": 2.7, "highest_hop": 3, "migration_barrier_eV": {"r²SCAN": 2.12, "PBEsol": 2.23, "RPBE": 1.97}}}, {"defect": "Al as an interstitial, or on a site beside an interstitial Ru atom", "not_calculated": "The learned potential put this defect's forms, and any routes that it found, over 1 eV above another's."}], "at_the_boundary": [{"defect": "Al on a site", "searched": {"PET-MAD": {"starts": 20, "forms": 4}, "r²SCAN": {"forms": 4}}, "forms": [{"form": "A", "Al": {"height_A": 0.0, "neighbours_A": {"Ru": [2.63, 2.71, 2.72, 2.72, 2.72, 2.73, 2.73, 2.73, 2.73, 2.74, 2.79, 2.79]}, "next_atom_beyond_those_A": 3.74, "Voronoi_volume_A3": 14.6, "from_the_nearest_Ru_site_A": 0.08, "Bader_charge_e": 1.96}, "over_the_lowest_form_eV": {"r²SCAN": 0.0}}], "lowest_form_over_the_lowest_state_of_Al_here_eV": {"r²SCAN": 0.0, "PBEsol": 0.0, "RPBE": 0.0}}, {"defect": "Al in place of Ru, with one Ru vacancy", "searched": {"PET-MAD": {"starts": 164, "forms": 136, "paths": 532}, "r²SCAN": {"forms": 37, "paths": 19, "further_tops_looked_at": 25}}, "forms": [{"form": "A", "Al": {"height_A": 1.25, "neighbours_A": {"Ru": [2.51, 2.6, 2.63, 2.66, 2.67, 2.68, 2.7, 2.74, 2.81, 2.85]}, "next_atom_beyond_those_A": 3.45, "Voronoi_volume_A3": 15.6, "from_the_nearest_Ru_site_A": 0.15, "Bader_charge_e": 1.97}, "emptiest_Ru_site_before_it_was_emptied": {"height_A": 1.25, "neighbours_A": {"Ru": [2.5, 2.61, 2.63, 2.65, 2.65, 2.67, 2.67, 2.67, 2.68, 2.75, 2.76]}, "next_atom_beyond_those_A": 3.64, "Voronoi_volume_A3": 13.8}, "nearest_atom_to_that_site_now_A": 2.37, "Al_to_that_A": 2.5, "over_the_lowest_form_eV": {"r²SCAN": 0.0}}, {"form": "B", "Al": {"height_A": 1.26, "neighbours_A": {"Ru": [2.5, 2.57, 2.59, 2.68, 2.71, 2.75, 2.75, 2.76, 2.76, 2.79]}, "next_atom_beyond_those_A": 3.46, "Voronoi_volume_A3": 15.6, "from_the_nearest_Ru_site_A": 0.13, "Bader_charge_e": 1.96}, "emptiest_Ru_site_before_it_was_emptied": {"height_A": 1.25, "neighbours_A": {"Ru": [2.5, 2.61, 2.63, 2.65, 2.65, 2.67, 2.67, 2.67, 2.68, 2.75, 2.76]}, "next_atom_beyond_those_A": 3.64, "Voronoi_volume_A3": 13.8}, "nearest_atom_to_that_site_now_A": 2.37, "Al_to_that_A": 2.52, "over_the_lowest_form_eV": {"r²SCAN": 0.02}}, {"form": "C", "Al": {"height_A": 0.02, "neighbours_A": {"Ru": [2.66, 2.67, 2.69, 2.7, 2.7, 2.71, 2.71, 2.75, 2.75, 2.79, 2.8]}, "next_atom_beyond_those_A": 3.76, "Voronoi_volume_A3": 15.3, "from_the_nearest_Ru_site_A": 0.04, "Bader_charge_e": 1.9}, "emptiest_Ru_site_before_it_was_emptied": {"height_A": 1.25, "neighbours_A": {"Ru": [2.5, 2.61, 2.63, 2.65, 2.65, 2.67, 2.67, 2.67, 2.68, 2.75, 2.76]}, "next_atom_beyond_those_A": 3.64, "Voronoi_volume_A3": 13.8}, "nearest_atom_to_that_site_now_A": 2.4, "Al_to_that_A": 2.67, "over_the_lowest_form_eV": {"r²SCAN": 0.04}}, {"form": "D", "Al": {"height_A": 1.04, "neighbours_A": {"Ru": [2.62, 2.63, 2.65, 2.66, 2.7, 2.71, 2.75, 2.77, 2.81, 2.87]}, "next_atom_beyond_those_A": 3.46, "Voronoi_volume_A3": 16.5, "from_the_nearest_Ru_site_A": 0.21, "Bader_charge_e": 1.89}, "emptiest_Ru_site_before_it_was_emptied": {"height_A": 1.25, "neighbours_A": {"Ru": [2.5, 2.61, 2.63, 2.65, 2.65, 2.67, 2.67, 2.67, 2.68, 2.75, 2.76]}, "next_atom_beyond_those_A": 3.64, "Voronoi_volume_A3": 13.8}, "nearest_atom_to_that_site_now_A": 2.29, "Al_to_that_A": 2.29, "over_the_lowest_form_eV": {"r²SCAN": 0.09}}, {"form": "E", "Al": {"height_A": 0.01, "neighbours_A": {"Ru": [2.65, 2.7, 2.7, 2.7, 2.71, 2.73, 2.73, 2.73, 2.73, 2.77, 2.79, 2.81]}, "next_atom_beyond_those_A": 3.75, "Voronoi_volume_A3": 14.6, "from_the_nearest_Ru_site_A": 0.07, "Bader_charge_e": 1.97}, "emptiest_Ru_site_before_it_was_emptied": {"height_A": 1.25, "neighbours_A": {"Ru": [2.5, 2.61, 2.63, 2.65, 2.65, 2.67, 2.67, 2.67, 2.68, 2.75, 2.76]}, "next_atom_beyond_those_A": 3.64, "Voronoi_volume_A3": 13.8}, "nearest_atom_to_that_site_now_A": 2.37, "Al_to_that_A": 5.09, "over_the_lowest_form_eV": {"r²SCAN": 0.12}}, {"form": "F", "Al": {"height_A": 1.31, "neighbours_A": {"Ru": [2.51, 2.58, 2.62, 2.65, 2.66, 2.66, 2.67, 2.68, 2.7, 2.78, 2.79]}, "next_atom_beyond_those_A": 3.66, "Voronoi_volume_A3": 13.8, "from_the_nearest_Ru_site_A": 0.06, "Bader_charge_e": 2.02}, "emptiest_Ru_site_before_it_was_emptied": {"height_A": 1.25, "neighbours_A": {"Ru": [2.5, 2.61, 2.63, 2.65, 2.65, 2.67, 2.67, 2.67, 2.68, 2.75, 2.76]}, "next_atom_beyond_those_A": 3.64, "Voronoi_volume_A3": 13.8}, "nearest_atom_to_that_site_now_A": 2.36, "Al_to_that_A": 3.7, "over_the_lowest_form_eV": {"r²SCAN": 0.34}}, {"form": "G", "Al": {"height_A": 0.02, "neighbours_A": {"Ru": [2.63, 2.68, 2.69, 2.7, 2.7, 2.72, 2.73, 2.74, 2.74, 2.76, 2.79]}, "next_atom_beyond_those_A": 3.73, "Voronoi_volume_A3": 15.3, "from_the_nearest_Ru_site_A": 0.08, "Bader_charge_e": 1.89}, "emptiest_Ru_site_before_it_was_emptied": {"height_A": 2.32, "neighbours_A": {"Ru": [2.61, 2.65, 2.65, 2.65, 2.66, 2.67, 2.68, 2.69, 2.71, 2.72, 2.73, 2.73]}, "next_atom_beyond_those_A": 3.73, "Voronoi_volume_A3": 13.6}, "nearest_atom_to_that_site_now_A": 2.59, "Al_to_that_A": 2.71, "over_the_lowest_form_eV": {"r²SCAN": 0.51}}, {"form": "H", "Al": {"height_A": 0.0, "neighbours_A": {"Ru": [2.68, 2.7, 2.7, 2.72, 2.72, 2.73, 2.73, 2.74, 2.74, 2.77, 2.77, 2.8]}, "next_atom_beyond_those_A": 3.72, "Voronoi_volume_A3": 14.7, "from_the_nearest_Ru_site_A": 0.09, "Bader_charge_e": 1.97}, "emptiest_Ru_site_before_it_was_emptied": {"height_A": 0.0, "neighbours_A": {"Ru": [2.65, 2.65, 2.67, 2.67, 2.69, 2.69, 2.73, 2.73, 2.75, 2.75, 2.76, 2.76]}, "next_atom_beyond_those_A": 3.81, "Voronoi_volume_A3": 14.2}, "nearest_atom_to_that_site_now_A": 2.56, "Al_to_that_A": 4.96, "over_the_lowest_form_eV": {"r²SCAN": 0.54}}, {"form": "I", "Al": {"height_A": 2.29, "neighbours_A": {"Ru": [2.62, 2.66, 2.66, 2.68, 2.7, 2.71, 2.72, 2.72, 2.72, 2.73, 2.75]}, "next_atom_beyond_those_A": 3.75, "Voronoi_volume_A3": 15.0, "from_the_nearest_Ru_site_A": 0.05, "Bader_charge_e": 1.95}, "emptiest_Ru_site_before_it_was_emptied": {"height_A": 0.0, "neighbours_A": {"Ru": [2.65, 2.65, 2.67, 2.67, 2.69, 2.69, 2.73, 2.73, 2.75, 2.75, 2.76, 2.76]}, "next_atom_beyond_those_A": 3.81, "Voronoi_volume_A3": 14.2}, "nearest_atom_to_that_site_now_A": 2.6, "Al_to_that_A": 2.65, "over_the_lowest_form_eV": {"r²SCAN": 0.56}}], "lowest_form_over_the_lowest_state_of_Al_here_eV": {"r²SCAN": 2.17, "PBEsol": 2.31, "RPBE": 2.01}, "main_hops": [{"hop": 1, "between_forms": ["B", "A"], "atoms_that_move_A": [["Al", 2.37]], "Al_at_the_top": {"height_A": 1.04, "neighbours_A": {"Ru": [2.44, 2.47, 2.54, 2.59, 2.62, 2.84, 2.89]}, "next_atom_beyond_those_A": 3.09, "Voronoi_volume_A3": 17.0, "Bader_charge_e": 1.96}, "top_over_its_two_ends_eV": {"r²SCAN": [0.27, 0.29]}, "top_over_the_lowest_form_eV": {"r²SCAN": 0.29}}, {"hop": 2, "between_forms": ["D", "F"], "atoms_that_move_A": [["Ru", 2.51]], "Ru_at_the_top": {"height_A": 1.0, "neighbours_A": {"Ru": [2.44, 2.49, 2.54, 2.57, 2.73, 2.84], "Al": [2.61]}, "next_atom_beyond_those_A": 3.13, "Voronoi_volume_A3": 16.8, "Bader_charge_e": -0.23}, "top_over_its_two_ends_eV": {"r²SCAN": [1.35, 1.1]}, "top_over_the_lowest_form_eV": {"r²SCAN": 1.44}}, {"hop": 3, "between_forms": ["G", "I"], "atoms_that_move_A": [["Al", 2.67]], "Al_at_the_top": {"height_A": 1.18, "neighbours_A": {"Ru": [2.44, 2.44, 2.45, 2.45]}, "next_atom_beyond_those_A": 2.98, "Voronoi_volume_A3": 17.7, "Bader_charge_e": 1.95}, "top_over_its_two_ends_eV": {"r²SCAN": [1.04, 0.98]}, "top_over_the_lowest_form_eV": {"r²SCAN": 1.54}}, {"hop": 4, "between_forms": ["H", "one that isn't listed"], "atoms_that_move_A": [["Ru", 2.51]], "Ru_at_the_top": {"height_A": 0.0, "neighbours_A": {"Ru": [2.49, 2.49, 2.63, 2.64, 2.68, 2.69, 2.75, 2.75]}, "next_atom_beyond_those_A": 3.46, "Voronoi_volume_A3": 17.4, "Bader_charge_e": 0.07, "moment_muB": 0.62}, "top_over_the_lowest_form_eV": {"r²SCAN": 1.85}}, {"hop": 5, "between_forms": ["one that isn't listed", "one that isn't listed"], "atoms_that_move_A": [["Ru", 2.68]], "Ru_at_the_top": {"height_A": 1.83, "neighbours_A": {"Ru": [2.42, 2.44, 2.45, 2.8, 2.81, 2.88, 2.9], "Al": [2.57]}, "next_atom_beyond_those_A": 3.17, "Voronoi_volume_A3": 16.7, "Bader_charge_e": -0.25}, "top_over_the_lowest_form_eV": {"r²SCAN": 1.92}}, {"hop": 6, "between_forms": ["G", "C"], "atoms_that_move_A": [["Ru", 2.63]], "Ru_at_the_top": {"height_A": 1.77, "neighbours_A": {"Ru": [2.44, 2.5, 2.5], "Al": [2.47]}, "next_atom_beyond_those_A": 2.79, "Voronoi_volume_A3": 16.8, "Bader_charge_e": -0.38}, "top_over_its_two_ends_eV": {"r²SCAN": [1.41, 1.88]}, "top_over_the_lowest_form_eV": {"r²SCAN": 1.92}}, {"hop": 7, "between_forms": ["H", "E"], "atoms_that_move_A": [["Ru", 2.75]], "Ru_at_the_top": {"height_A": 0.71, "neighbours_A": {"Ru": [2.35, 2.44, 2.47]}, "next_atom_beyond_those_A": 2.77, "Voronoi_volume_A3": 17.5, "Bader_charge_e": 0.11}, "top_over_its_two_ends_eV": {"r²SCAN": [1.39, 1.81]}, "top_over_the_lowest_form_eV": {"r²SCAN": 1.93}}], "lowest_route_along_[1-100]": {"hops_in_a_repeat": 17, "repeat_A": {"[1-100]": 4.68, "[11-2-3]": 0.0}, "highest_hop": 7, "migration_barrier_eV": {"r²SCAN": 1.93, "PBEsol": 2.06, "RPBE": 1.81}}, "lowest_route_along_[11-2-3]": {"hops_in_a_repeat": 10, "repeat_A": {"[1-100]": 0.0, "[11-2-3]": 5.05}, "highest_hop": 2, "migration_barrier_eV": {"r²SCAN": 1.44, "PBEsol": 1.51, "RPBE": 1.34}}}, {"defect": "Al as an interstitial, or on a site beside an interstitial Ru atom", "not_calculated": "The learned potential put this defect's forms, and any routes that it found, over 1 eV above another's."}], "result": {"in the perfect crystal": {"carried_in_r²SCAN_by": "Al in place of Ru, with one Ru vacancy", "activation_energy_eV": {"r²SCAN": 4.75, "PBEsol": 5.04, "RPBE": 4.43}}, "along [1-100]": {"carried_in_r²SCAN_by": "Al in place of Ru, with one Ru vacancy", "activation_energy_eV": {"r²SCAN": 4.1, "PBEsol": 4.37, "RPBE": 3.83}}, "along [11-2-3]": {"carried_in_r²SCAN_by": "Al in place of Ru, with one Ru vacancy", "activation_energy_eV": {"r²SCAN": 3.61, "PBEsol": 3.82, "RPBE": 3.35}}, "easiest_top_over_the_lowest_state_in_the_perfect_crystal_eV": {"r²SCAN": 3.3, "PBEsol": 3.48, "RPBE": 3.06}, "easiest_direction_less_the_perfect_crystal_eV": {"r²SCAN": -1.15, "PBEsol": -1.22, "RPBE": -1.08}, "with_the_segregation_energy_counted": {"about": "That difference plus the segregation energy is the change in the activation energy of the flux of Al, while it's dilute and in equilibrium with the perfect crystal. A strongly bound one soon fills its sites, and then gains less.", "easiest_direction_less_the_perfect_crystal_eV": {"r²SCAN": -1.46, "PBEsol": -1.56, "RPBE": -1.38}, "agreement": "The methods agree on the sign. In r²SCAN, PBEsol and RPBE that flux has a lower activation energy along the boundary. They span 0.18 eV, or 12% of the largest."}, "log10_rates": {"about": "The common logarithm of (kT/h) exp(−E/kT), per second, with that activation energy as E. The prefactor is assumed, and entropies and correlation are left out, so it may be off by a few powers of ten.", "at_100_C": {"easiest direction": {"r²SCAN": -35.9, "PBEsol": -38.7, "RPBE": -32.4, "spread": 6.3}, "perfect crystal": {"r²SCAN": -51.3, "PBEsol": -55.2, "RPBE": -46.9, "spread": 8.3}}, "at_400_C": {"easiest direction": {"r²SCAN": -13.9, "PBEsol": -15.5, "RPBE": -11.9, "spread": 3.6}, "perfect crystal": {"r²SCAN": -22.4, "PBEsol": -24.6, "RPBE": -20.0, "spread": 4.6}}}}, "structures": {"of": "Al in place of Ru, with one Ru vacancy, at the boundary, relaxed in r²SCAN", "cell_A": [[9.3673, 5.0477, 0.0], [0.0, 10.0955, 0.0], [0.0, 0.0, 25.3809]], "boundary_at_z_A": 12.69, "symbols": "Ru Ru Ru Ru Ru Ru Ru Ru Ru Ru Ru Ru Ru Ru Ru Ru Ru Ru Ru Ru Ru Ru Ru Ru Ru Ru Ru Ru Ru Ru Ru Ru Ru Ru Ru Ru Ru Ru Ru Ru Ru Ru Ru Ru Ru Ru Ru Ru Ru Ru Ru Ru Ru Ru Ru Ru Ru Ru Ru Ru Ru Ru Ru Ru Ru Ru Ru Ru Ru Ru Ru Ru Ru Ru Ru Ru Ru Ru Ru Ru Ru Ru Ru Ru Ru Ru Ru Ru Ru Ru Ru Ru Ru Ru Ru Ru Ru Ru Ru Ru Ru Ru Ru Ru Ru Ru Ru Ru Ru Ru Ru Ru Ru Ru Ru Ru Ru Ru Ru Ru Ru Ru Ru Ru Ru Ru Ru Ru Ru Ru Ru Ru Ru Ru Ru Ru Ru Ru Ru Ru Ru Ru Ru Ru Ru Ru Ru Ru Ru Ru Ru Ru Ru Ru Ru Ru Ru Ru Ru Ru Ru Ru Ru Ru Ru Ru Ru Ru Ru Ru Ru Ru Ru Ru Al", "lowest_form_A": [[0.76, 2.33, 0.0], [1.58, 4.86, 0.0], [3.11, 3.06, 1.25], [3.92, 0.54, 1.25], [3.11, 3.06, 24.13], [3.92, 0.54, 24.13], [0.76, 7.38, 0.0], [1.58, 9.9, 0.0], [3.11, 8.11, 1.25], [3.92, 5.59, 1.25], [3.11, 8.11, 24.13], [3.92, 5.59, 24.13], [5.45, 7.38, 0.0], [6.26, 9.9, 0.0], [7.79, 8.11, 1.25], [8.6, 5.59, 1.25], [7.79, 8.11, 24.13], [8.6, 5.59, 24.13], [5.45, 12.43, 0.0], [6.26, 14.95, 0.0], [7.79, 13.16, 1.25], [8.6, 10.64, 1.25], [7.79, 13.16, 24.13], [8.6, 10.64, 24.13], [1.58, 1.25, 2.33], [0.76, 3.77, 2.33], [3.9, 1.97, 3.51], [3.12, 4.5, 3.51], [1.56, 2.69, 4.63], [0.78, 0.17, 4.63], [3.9, 3.43, 5.8], [3.12, 0.91, 5.79], [0.78, 1.63, 6.92], [1.56, 4.15, 6.91], [3.11, 2.35, 8.08], [3.9, 4.87, 8.07], [0.78, 3.1, 9.2], [1.54, 0.55, 9.19], [3.91, 1.26, 10.36], [3.1, 3.82, 10.37], [0.76, 4.55, 11.43], [3.93, 2.72, 12.71], [3.14, 0.17, 12.73], [1.59, 1.98, 13.94], [0.77, 4.51, 13.94], [3.12, 3.8, 15.01], [3.93, 1.28, 15.01], [0.78, 3.08, 16.19], [1.56, 0.54, 16.14], [3.12, 2.34, 17.3], [3.91, 4.87, 17.31], [0.79, 1.61, 18.46], [1.57, 4.14, 18.47], [3.91, 3.42, 19.59], [3.13, 0.9, 19.59], [1.56, 2.69, 20.75], [0.78, 0.17, 20.75], [3.91, 1.97, 21.87], [3.12, 4.49, 21.87], [0.76, 3.77, 23.05], [1.58, 1.25, 23.06], [1.58, 6.3, 2.32], [0.76, 8.82, 2.33], [3.9, 7.02, 3.51], [3.12, 9.54, 3.51], [1.56, 7.75, 4.63], [0.78, 5.22, 4.63], [3.9, 8.48, 5.78], [3.12, 5.95, 5.8], [0.78, 6.68, 6.94], [1.56, 9.2, 6.92], [3.12, 7.41, 8.07], [3.9, 9.93, 8.07], [0.76, 8.13, 9.19], [1.57, 5.6, 9.21], [3.91, 6.32, 10.36], [3.11, 8.83, 10.36], [1.52, 7.11, 11.48], [3.93, 7.75, 12.69], [3.1, 5.25, 12.67], [1.58, 7.02, 13.94], [0.81, 9.54, 13.81], [3.13, 8.83, 15.02], [3.93, 6.31, 15.02], [0.78, 8.14, 16.15], [1.58, 5.6, 16.2], [3.13, 7.4, 17.31], [3.91, 9.92, 17.31], [0.78, 6.67, 18.46], [1.57, 9.19, 18.46], [3.91, 8.47, 19.59], [3.13, 5.95, 19.59], [1.57, 7.74, 20.75], [0.78, 5.21, 20.75], [3.91, 7.02, 21.87], [3.12, 9.54, 21.87], [0.76, 8.82, 23.05], [1.58, 6.3, 23.05], [6.26, 6.3, 2.33], [5.44, 8.82, 2.33], [8.59, 7.02, 3.51], [7.8, 9.54, 3.52], [6.24, 7.74, 4.63], [5.46, 5.22, 4.63], [8.59, 8.47, 5.8], [7.8, 5.95, 5.79], [5.46, 6.67, 6.91], [6.24, 9.19, 6.92], [7.8, 7.41, 8.07], [8.58, 9.93, 8.07], [5.43, 8.13, 9.21], [6.26, 5.61, 9.2], [8.59, 6.31, 10.33], [7.8, 8.83, 10.37], [6.26, 7.04, 11.45], [5.45, 9.56, 11.45], [8.65, 7.73, 12.67], [7.8, 5.22, 12.68], [6.28, 7.03, 13.93], [5.45, 9.55, 13.94], [7.8, 8.84, 15.01], [8.63, 6.3, 14.98], [5.47, 8.12, 16.19], [6.26, 5.59, 16.19], [7.82, 7.4, 17.3], [8.6, 9.92, 17.3], [5.47, 6.66, 18.47], [6.25, 9.18, 18.47], [8.6, 8.47, 19.59], [7.81, 5.95, 19.59], [6.25, 7.74, 20.75], [5.47, 5.21, 20.75], [8.59, 7.02, 21.87], [7.8, 9.54, 21.87], [5.45, 8.82, 23.05], [6.26, 6.3, 23.05], [6.26, 11.35, 2.32], [5.45, 13.87, 2.33], [8.59, 12.07, 3.51], [7.8, 14.59, 3.51], [6.24, 12.79, 4.63], [5.47, 10.27, 4.63], [8.58, 13.53, 5.78], [7.8, 11.0, 5.79], [5.46, 11.72, 6.92], [6.24, 14.24, 6.91], [7.8, 12.44, 8.07], [8.59, 14.97, 8.08], [5.48, 13.18, 9.21], [6.24, 10.65, 9.21], [8.6, 11.37, 10.37], [7.8, 13.89, 10.36], [6.25, 12.08, 11.45], [5.45, 14.61, 11.45], [8.61, 12.82, 12.68], [7.79, 10.28, 12.69], [6.27, 12.08, 13.94], [5.47, 14.6, 13.93], [7.79, 13.88, 15.01], [8.61, 11.36, 15.01], [5.47, 13.17, 16.19], [6.26, 10.64, 16.19], [7.82, 12.45, 17.31], [8.6, 14.97, 17.3], [5.47, 11.71, 18.47], [6.25, 14.23, 18.47], [8.6, 13.52, 19.59], [7.81, 11.0, 19.59], [6.25, 12.78, 20.75], [5.47, 10.26, 20.75], [8.59, 12.07, 21.87], [7.81, 14.59, 21.87], [5.45, 13.87, 23.05], [6.26, 11.34, 23.06], [1.53, 1.84, 11.44]], "top_of_the_easiest_route_A": [[0.76, 2.33, 0.0], [1.58, 4.86, 0.0], [3.11, 3.06, 1.25], [3.92, 0.54, 1.25], [3.11, 3.06, 24.13], [3.92, 0.54, 24.13], [0.76, 7.38, 0.0], [1.58, 9.9, 0.0], [3.11, 8.11, 1.25], [3.92, 5.59, 1.25], [3.11, 8.11, 24.13], [3.92, 5.59, 24.13], [5.45, 7.38, 0.0], [6.26, 9.9, 0.0], [7.79, 8.11, 1.25], [8.6, 5.59, 1.25], [7.79, 8.11, 24.13], [8.6, 5.59, 24.13], [5.45, 12.43, 0.0], [6.26, 14.95, 0.0], [7.79, 13.16, 1.25], [8.6, 10.64, 1.25], [7.79, 13.16, 24.13], [8.6, 10.64, 24.13], [1.58, 1.25, 2.33], [0.76, 3.77, 2.33], [3.9, 1.97, 3.51], [3.11, 4.5, 3.51], [1.55, 2.69, 4.63], [0.77, 0.17, 4.63], [3.89, 3.43, 5.79], [3.11, 0.91, 5.79], [0.76, 1.62, 6.91], [1.54, 4.14, 6.92], [3.1, 2.35, 8.08], [3.88, 4.88, 8.07], [0.76, 3.1, 9.23], [1.55, 0.54, 9.17], [3.9, 1.26, 10.36], [3.09, 3.82, 10.36], [0.71, 4.53, 11.49], [3.87, 2.71, 12.75], [3.09, 0.18, 12.73], [1.28, 3.4, 13.69], [3.23, 3.83, 15.11], [3.92, 1.26, 15.04], [0.8, 3.09, 16.19], [1.59, 0.55, 16.19], [3.15, 2.34, 17.31], [3.94, 4.88, 17.35], [0.8, 1.63, 18.46], [1.58, 4.14, 18.47], [3.92, 3.43, 19.6], [3.14, 0.91, 19.6], [1.57, 2.69, 20.75], [0.8, 0.17, 20.75], [3.92, 1.97, 21.88], [3.13, 4.5, 21.88], [0.77, 3.78, 23.05], [1.58, 1.25, 23.06], [1.58, 6.3, 2.32], [0.76, 8.82, 2.33], [3.9, 7.02, 3.51], [3.11, 9.54, 3.51], [1.55, 7.74, 4.62], [0.77, 5.22, 4.63], [3.89, 8.48, 5.78], [3.1, 5.95, 5.8], [0.76, 6.67, 6.92], [1.54, 9.19, 6.93], [3.1, 7.4, 8.08], [3.88, 9.93, 8.07], [0.75, 8.11, 9.19], [1.54, 5.58, 9.22], [3.89, 6.32, 10.37], [3.08, 8.83, 10.37], [1.55, 7.03, 11.44], [0.77, 9.53, 11.47], [3.92, 7.75, 12.69], [3.08, 5.2, 12.71], [1.57, 7.02, 13.96], [0.84, 9.55, 13.91], [3.1, 8.82, 15.01], [3.93, 6.33, 15.03], [0.79, 8.11, 16.18], [1.57, 5.58, 16.12], [3.14, 7.39, 17.31], [3.93, 9.91, 17.32], [0.81, 6.66, 18.45], [1.58, 9.2, 18.44], [3.92, 8.47, 19.6], [3.14, 5.96, 19.6], [1.57, 7.74, 20.76], [0.79, 5.21, 20.75], [3.92, 7.02, 21.88], [3.13, 9.54, 21.87], [0.77, 8.82, 23.05], [1.58, 6.3, 23.06], [6.26, 6.3, 2.33], [5.44, 8.82, 2.33], [8.58, 7.02, 3.51], [7.8, 9.54, 3.51], [6.23, 7.74, 4.63], [5.45, 5.22, 4.63], [8.57, 8.48, 5.79], [7.79, 5.95, 5.79], [5.45, 6.66, 6.91], [6.23, 9.19, 6.91], [7.79, 7.4, 8.07], [8.56, 9.93, 8.07], [5.43, 8.12, 9.18], [6.24, 5.59, 9.2], [8.55, 6.31, 10.36], [7.75, 8.85, 10.36], [6.22, 7.02, 11.43], [5.43, 9.55, 11.45], [8.51, 7.74, 12.63], [7.77, 5.23, 12.68], [6.28, 7.04, 13.93], [5.46, 9.55, 13.93], [7.84, 8.86, 15.01], [8.64, 6.32, 14.99], [5.51, 8.12, 16.17], [6.3, 5.61, 16.18], [7.84, 7.41, 17.31], [8.61, 9.91, 17.3], [5.49, 6.67, 18.46], [6.27, 9.19, 18.47], [8.6, 8.48, 19.59], [7.82, 5.96, 19.6], [6.26, 7.74, 20.76], [5.48, 5.22, 20.76], [8.6, 7.02, 21.87], [7.81, 9.54, 21.87], [5.45, 8.82, 23.06], [6.27, 6.3, 23.06], [6.26, 11.34, 2.33], [5.44, 13.87, 2.33], [8.58, 12.07, 3.51], [7.79, 14.59, 3.51], [6.24, 12.79, 4.63], [5.45, 10.26, 4.63], [8.57, 13.53, 5.78], [7.79, 11.0, 5.79], [5.44, 11.71, 6.91], [6.23, 14.23, 6.91], [7.78, 12.44, 8.07], [8.56, 14.97, 8.07], [5.43, 13.17, 9.2], [6.21, 10.65, 9.2], [8.57, 11.38, 10.37], [7.76, 13.89, 10.37], [6.22, 12.07, 11.46], [5.42, 14.59, 11.46], [8.6, 12.8, 12.71], [7.75, 10.29, 12.68], [6.26, 12.09, 13.94], [5.48, 14.61, 13.94], [7.82, 13.88, 15.02], [8.63, 11.38, 15.0], [5.49, 13.17, 16.2], [6.24, 10.65, 16.17], [7.83, 12.44, 17.3], [8.61, 14.98, 17.31], [5.48, 11.71, 18.47], [6.27, 14.24, 18.48], [8.61, 13.51, 19.58], [7.82, 11.0, 19.59], [6.26, 12.79, 20.75], [5.48, 10.26, 20.75], [8.6, 12.07, 21.87], [7.81, 14.59, 21.87], [5.45, 13.87, 23.05], [6.27, 11.34, 23.06], [1.53, 1.95, 11.54]]}, "run_times": ["search for forms and paths on the learned potential PET-MAD, 16 runs (95 to 176 atoms): 2 to 2,809 s each on 8 vCPUs (AMD EPYC, Intel Xeon).", "search for forms and paths on the learned potential PET-MAD, 2 runs (175 to 177 atoms): 1,601 to 7,891 s each on 16 vCPUs (AMD EPYC).", "force constants on the learned potential PET-MAD, from which DFT's optimiser starts, 18 runs (175 to 176 atoms): 49 to 225 s each on 8 vCPUs (AMD EPYC, Intel Xeon).", "r²SCAN relaxations of forms, paths and saddles in the DFT code, 19 runs (175 to 176 atoms): 21 to 142 s each on one H100.", "r²SCAN single point, with a search for lower electronic states, in the DFT code, 17 runs (175 to 176 atoms): 61 to 102 s each on one H100.", "PBEsol stresses of the perfect crystal, for its lattice, in the DFT code (2 atoms): 13 s on 16 vCPUs (AMD EPYC).", "PBEsol single point, with a search for lower electronic states, in the DFT code, 6 runs (175 to 176 atoms): 27 to 34 s each on one H100.", "RPBE stresses of the perfect crystal, for its lattice, in the DFT code (2 atoms): 13 s on 16 vCPUs (AMD EPYC).", "RPBE single point, with a search for lower electronic states, in the DFT code, 7 runs (175 to 176 atoms): 27 to 47 s each on one H100.", "r²SCAN single point, with a search for lower electronic states, in the DFT code (176 atoms): 61 s on one H200.", "PBEsol single point, with a search for lower electronic states, in the DFT code (176 atoms): 31 s on one H200.", "r²SCAN relaxations of forms, paths and saddles in the DFT code, 12 runs (95 to 96 atoms): 205 to 770 s each on 8 vCPUs (AMD EPYC 9755, Intel Xeon Platinum 8488C).", "r²SCAN single point, with a search for lower electronic states, in the DFT code, 7 runs (95 to 96 atoms): 676 to 1,257 s each on 8 vCPUs (AMD EPYC, AMD EPYC 9755).", "PBEsol single point, with a search for lower electronic states, in the DFT code, 5 runs (95 to 96 atoms): 238 to 498 s each on 8 vCPUs (AMD EPYC, AMD EPYC 9755).", "RPBE single point, with a search for lower electronic states, in the DFT code, 5 runs (95 to 96 atoms): 251 to 616 s each on 8 vCPUs (AMD EPYC, AMD EPYC 9755)."]}